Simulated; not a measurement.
{"material": "Im-3m K(111) on P6₃mc ZnS(0001)A [4H polytype]", "family": "metals on semiconductors and insulators", "design": {"substrate": "ZnS P6_3mc", "film": "K", "fit": 1}, "method": "One abrupt interface between two stoichiometric slabs in vacuum, at 0 K, with the film strained to the substrate. Indices are on the axes of each space group's standard setting. Each crystal was relaxed beforehand in r²SCAN+rVV10 in VASP. The learned potential PET-MAD ranked its faces and endings, and with D3 chose the arrangement, and but for magnetic metals and some other magnets set the film's thinning and inner displacements and each slab's far face, which DFT holds as they are. r²SCAN+rVV10 in our DFT code (PAW, 480 eV, dipole correction) relaxed up to 6 Å on each side of the interface, and the same atoms of each slab alone, for up to three pairs of endings. The values are those of the pair with the highest work of separation less the cost of its two cuts, which is the potential's less what the bare slabs gain in DFT. Band edges are those of the unstrained bulk crystals in HSE06, plus any spin–orbit shift from r²SCAN in VASP, lined up by the atoms' potentials in each slab's middle, and followed to the interface along any field there.", "check_against_measurements": {"summary": "The barriers were compared with published measurements on 249 pairs, whatever face was measured and with a pair's two barriers related by its measured gap, and were 0.45 eV off for electrons and 0.53 for holes (root mean square), with the largest misses on wide gaps. Their differences between two substrates under one metal beat predicting none, though for electrons only narrowly without the gaps of over 5 eV, but those between two metals on one substrate didn't: they were 0.44 eV off against 0.38, though 70% of those measured at 0.2 eV or more had the right sign. The works were compared with those of 62 pairs, mostly from liquid drops on ceramics or glass and then raised by 28% (the median by which the solid metals' calculated surface energies exceed their liquids' measured surface tensions), and were 0.76 J/m² too high on average, most of all on nitrides, SiC and diamond, and their differences were worse than predicting none (1.04 against 0.54 J/m²). The dipole is unchecked. Where two metals' barriers were calculated to differ by 0.65 eV or more, the measured difference was typically a third of that, so a ranking of metals is the calculation's, and may not hold in real contacts. The 25 electron barriers that were calculated at 0.6 eV or less, with 1.5 eV or more for holes, were 0.5 eV too low on average. About a fifth of the library was added after this comparison: most of its magnets, ordered alloys and semimetals, every crystal of over 24 atoms, and those with Pr, Nd or a noble gas. Eleven electron barriers with those metals, seven of them Cr's, were then 0.77 eV off, or 0.43 without Cr on BN, which was 2.2 eV too low. Three more were stopped unfinished.", "properties": {"electron barrier": {"bar": "missed, with an error in a change of substrate of 0.63 eV, against a bar of 0.40 and 1.31 for predicting no change", "least_change_taken_as_resolved": "0.65 eV"}, "hole barrier": {"bar": "missed, with an error in a change of substrate of 0.80 eV, against a bar of 0.40 and 1.71 for predicting no change", "least_change_taken_as_resolved": "0.8 eV"}}, "failed": {"a barrier's change between two metals on one substrate": "an error of 0.44 eV, against a bar of 0.40 and 0.38 for predicting no change", "work of separation": "an error in a change of 1.04 J/m², against a bar of 0.45 and 0.54 for predicting no change"}}, "warnings": ["Nothing tests how far the two crystals would react in time, or whether this interface could be grown. Other faces, endings or oxygen contents can give very different values."], "caution": "Some of these results are doubtful; see the notes after them.", "substrate": {"formula": "ZnS", "space_group": "P6_3mc", "lattice_lengths_A": [3.796, 3.796, 12.425], "face": "(0001)A", "cells_in_the_ending": 4, "outer_planes_before_relaxing": "S, Zn₄ at 2.3 Å", "on_the_relaxed_bare_face": "each element's outermost atom lies at a depth of 0.0 Å for S and 1.6 Å for Zn", "hse06_gap_eV": 3.44, "r2scan_rvv10_gap_without_spin_orbit_coupling_eV": 2.73, "spin_orbit_coupling_included": true, "bare_ionisation_energy_eV": 7.79, "bare_electron_affinity_eV": 4.35}, "film": {"formula": "K", "space_group": "Im-3m", "lattice_lengths_A": [5.304, 5.304, 5.304], "face": "(111)", "cells_in_the_ending": 1, "outer_planes_before_relaxing": "K, K at 1.5 Å", "note": "The lattice lengths are the unstrained crystal's, and the bare levels the strained film's.", "bare_work_function_eV": 2.28}, "fit": "1 cell of K(111) on 4 of ZnS(0001)A, with [01-1] along [11-20], in 49.9 Å² and 72 atoms; the film is strained by +1.2% and +1.2% in the plane and −0.3% along its normal", "values": {"electron_barrier_eV": 0.8, "hole_barrier_eV": 2.64, "work_of_separation_J_per_m2": 1.27, "shortest_distance_across_A": 3.01, "interface_dipole_eV": -2.87}, "standard_errors": {"work_of_separation_J_per_m2": 0.04, "electron_barrier_eV": 0.22, "hole_barrier_eV": 0.22, "interface_dipole_eV": 0.21, "shortest_distance_across_A": 0.01}, "definitions": {"electron_barrier_eV": "The substrate's conduction edge less the Fermi level.", "hole_barrier_eV": "The Fermi level less the substrate's valence edge.", "work_of_separation_J_per_m2": "The energy to part the interface into two relaxed slabs, with the film still strained.", "shortest_distance_across_A": "The shortest distance between an atom of the substrate and one of the film.", "interface_dipole_eV": "How far joining raises the film's levels against the substrate's, from where a common vacuum level puts them.", "standard_errors": "Rough allowances for tied endings, a field in a slab, charge in r²SCAN's bands or a semimetal's gap on the k-mesh. They aren't statistical, and leave out the method's own error."}, "search": ["the learned potential PET-MAD, with D3's dispersion, relaxed 32 placings of 2 pairs of endings, and has a work of separation of 1.29 J/m² for this one", "ZnS(0001)A is made neutral by a partly filled outer plane, and ends, before relaxing and in 4 cells of its face, in S, Zn₄ at 2.3 Å", "this ZnS is the 4H polytype, with four planes of anions to a repeat"], "other_endings": ["in the same DFT with ZnS ending in another arrangement of the same planes, which ranks 0.03 J/m² behind: electron barrier 1.24 eV, hole barrier 2.20 eV, dipole −2.44 eV and work of separation 1.20 J/m², with a bare ionisation energy of 6.93 eV for ZnS and K–S nearest across (its joined cell's furthest atom, of Zn, moved 4.04 Å; less sure, for a rearranged joined cell, a rearranged bare slab, the start of a reaction or of mixing and a slab that may have changed form)", "another pair of endings ties with the first, in this ranking or in the potential's alone, so its values could have come first"], "bonding": "shortest distance across 3.01 Å (K–S, the film's atom first); contacts within 1.17 times their covalent radii and 0.7 Å of both atoms' shortest: K–S 16.0 per nm² at 3.01–3.59 Å, K–Zn 12.0 per nm² at 3.24–3.67 Å", "structure": {"cell_A": [[7.592, 0.0, 0.0], [-3.796, 6.575, 0.0], [0.0, 0.0, 48.0]], "symbols": "S S S Zn Zn Zn Zn S S S S Zn Zn Zn Zn S S S S Zn Zn Zn Zn S S S S Zn Zn Zn Zn S S S S Zn Zn Zn Zn S S S S Zn Zn Zn Zn S S S S Zn Zn Zn Zn S S S S Zn Zn Zn Zn S K K K K K K K K", "substrate_atoms": 64, "positions_from_the_learned_potential_A": [[-3.76, 6.56, 7.1], [-1.9, 3.34, 7.1], [-0.04, 6.56, 7.1], [1.89, 5.92, 8.03], [4.18, 1.98, 8.03], [-1.9, 5.49, 7.99], [-0.38, 1.98, 8.03], [1.9, 5.48, 10.3], [3.79, 2.2, 10.3], [-1.9, 5.48, 10.34], [0.0, 2.2, 10.3], [-3.78, 6.57, 11.09], [-1.9, 3.3, 11.09], [-0.01, 6.57, 11.09], [1.9, 3.29, 11.08], [0.0, 0.0, 13.42], [-1.9, 3.29, 13.42], [0.0, 6.57, 13.42], [1.9, 3.29, 13.42], [5.69, 1.1, 14.2], [3.8, 4.38, 14.2], [1.9, 1.1, 14.2], [0.0, 4.38, 14.2], [5.69, 1.1, 16.53], [3.8, 4.38, 16.53], [1.9, 1.1, 16.53], [0.0, 4.38, 16.53], [0.0, 0.0, 17.31], [-1.9, 3.29, 17.31], [0.0, 6.57, 17.31], [1.9, 3.29, 17.31], [0.0, 0.0, 19.63], [-1.9, 3.29, 19.63], [0.0, 6.57, 19.63], [1.9, 3.29, 19.63], [1.9, 5.48, 20.41], [3.8, 2.19, 20.41], [-1.9, 5.48, 20.41], [0.0, 2.19, 20.41], [1.9, 5.48, 22.74], [3.8, 2.19, 22.74], [-1.9, 5.48, 22.74], [0.0, 2.19, 22.74], [0.0, 0.0, 23.52], [-1.9, 3.29, 23.52], [0.0, 6.57, 23.52], [1.9, 3.29, 23.52], [0.01, 0.0, 25.83], [5.69, 3.29, 25.93], [3.77, 0.03, 25.85], [1.92, 3.26, 25.85], [5.71, 1.01, 26.64], [3.73, 4.44, 26.66], [1.87, 1.1, 26.71], [0.07, 4.42, 26.55], [5.74, 1.04, 28.98], [3.81, 4.45, 28.99], [1.71, 1.05, 29.02], [0.09, 4.41, 28.92], [2.97, 0.94, 31.85], [5.66, 3.25, 28.61], [3.72, 0.11, 29.47], [2.06, 3.19, 29.75], [2.02, 3.13, 32.16], [0.76, 0.28, 40.9], [0.76, 4.66, 39.62], [4.56, 2.47, 38.3], [0.77, 0.28, 36.53], [0.81, 4.74, 34.89], [4.19, 2.6, 34.38], [3.44, 6.37, 31.25], [-1.01, 3.91, 31.59]], "relaxed_positions_A": [[-3.76, 6.56, 7.1], [-1.9, 3.34, 7.1], [-0.04, 6.56, 7.1], [1.89, 5.92, 8.03], [4.18, 1.98, 8.03], [-1.9, 5.49, 7.99], [-0.38, 1.98, 8.03], [1.9, 5.48, 10.3], [3.79, 2.2, 10.3], [-1.9, 5.48, 10.34], [0.0, 2.2, 10.3], [-3.78, 6.57, 11.09], [-1.9, 3.3, 11.09], [-0.01, 6.57, 11.09], [1.9, 3.29, 11.08], [0.0, 0.0, 13.42], [-1.9, 3.29, 13.42], [0.0, 6.57, 13.42], [1.9, 3.29, 13.42], [5.69, 1.1, 14.2], [3.8, 4.38, 14.2], [1.9, 1.1, 14.2], [0.0, 4.38, 14.2], [5.69, 1.1, 16.53], [3.8, 4.38, 16.53], [1.9, 1.1, 16.53], [0.0, 4.38, 16.53], [0.0, 0.0, 17.31], [-1.9, 3.29, 17.31], [0.0, 6.57, 17.31], [1.9, 3.29, 17.31], [0.0, 0.0, 19.63], [-1.9, 3.29, 19.63], [0.0, 6.57, 19.63], [1.9, 3.29, 19.63], [1.9, 5.48, 20.41], [3.8, 2.19, 20.41], [-1.9, 5.48, 20.41], [0.0, 2.19, 20.41], [1.9, 5.48, 22.74], [3.8, 2.19, 22.74], [-1.9, 5.48, 22.74], [0.0, 2.19, 22.74], [0.0, 0.0, 23.52], [-1.9, 3.29, 23.52], [0.0, 6.57, 23.52], [1.9, 3.29, 23.52], [0.01, 0.01, 25.82], [5.69, 3.28, 25.89], [3.76, 0.02, 25.84], [1.9, 3.27, 25.83], [5.7, 1.02, 26.63], [3.74, 4.43, 26.64], [1.87, 1.1, 26.71], [0.05, 4.41, 26.58], [5.72, 1.02, 28.97], [3.78, 4.46, 28.96], [1.71, 1.04, 28.99], [0.05, 4.39, 28.95], [3.04, 0.98, 31.83], [5.62, 3.23, 28.75], [3.7, 0.1, 29.58], [2.03, 3.17, 29.73], [2.09, 3.14, 32.12], [0.85, 0.28, 41.0], [0.85, 4.66, 39.72], [4.65, 2.47, 38.4], [0.85, 0.28, 36.62], [0.89, 4.81, 34.85], [4.11, 2.62, 34.47], [3.44, 6.36, 31.28], [-0.94, 3.89, 31.75]], "largest_force_eV_per_A": 0.028}, "notes_on_the_results": {"known_limit": "Against measurements of liquid metals on crystals with a gap, this method's works of separation did worse than predicting no change. They are those of ideal, clean faces, and can be many times the measured ones, above all on diamond, SiC and nitrides. ", "warnings": ["Alone, the slab of ZnS has states deep in its gap, as a face that isn't fully reconstructed does. Its bare levels, the dipole and the work may therefore be far from a real surface's, and so may the line-up where the crystals hardly bond.", "The joined cell has rearranged, moving an atom of Zn in ZnS by 3.8 Å and an atom of K in K by 2.2 Å, and another search could end elsewhere.", "The crystals have begun to react or mix, and the values include that. These atoms have lost at least half of their shortest bonds to their own crystal, and are bonded to the other: 1 Zn of ZnS (from S to K).", "Alone, the slab of ZnS has rearranged, moving an atom of S by 2.0 Å. Its bare levels are that slab's, and the work is measured against it.", "In the joined cell, through much of the slab of K, some distances between neighbours have changed by about 0.7 Å beyond any strain, so it may no longer have the structure that is named."]}, "run_times": ["structure search with the learned potential PET-MAD and D3 (72 atoms): 382 s on 16 vCPUs (AMD EPYC).", "r²SCAN+rVV10 potentials and edges of a bulk crystal in our DFT code (8 atoms): 7 s on 16 vCPUs (AMD EPYC).", "HSE06 band edges of a bulk crystal in our DFT code (8 atoms): 20 s on 16 vCPUs (Intel Xeon).", "r²SCAN+rVV10 relaxation of a slab in our DFT code, 4 runs (64 to 72 atoms): 67 to 231 s each on 16 vCPUs (AMD EPYC).", "r²SCAN+rVV10 single point of a slab in our DFT code, 4 runs (64 to 72 atoms): 81 to 224 s each on 16 vCPUs (AMD EPYC).", "r²SCAN+rVV10 relaxation of a slab in our DFT code (8 atoms): 30 s on 16 vCPUs (Intel Xeon).", "r²SCAN+rVV10 single point of a slab in our DFT code (8 atoms): 21 s on 16 vCPUs (AMD EPYC)."]}